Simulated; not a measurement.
{"step": "CH3I* → CH3* + I*", "face": "IrSi(011)", "method": "r²SCAN+rVV10 single points in two plane-wave PAW programs, our DFT code and VASP 6.6.1 (at 600 eV, mostly on its GW or hard potentials, with real-space projectors and from a rough start in RPBE), on a saddle and the minima on its two sides, as rev-vdW-DF2 made them from a learned potential's path. They share the slab of 96 atoms, the k-mesh and the smearing. Both values are without spin, so that they can be compared. rev-vdW-DF2 found no moment at the saddle, though r²SCAN may have a lower, magnetic state. The minima needn't be the lowest states of the reactants and products, and a star marks what is adsorbed. This tests the programs, and says nothing of the functional's own error.", "bonded": {"before": "I to 1 Si", "top": "I to 1 Si", "after": "C to 1 Ir; I to 1 Si"}, "top_above_the_minimum_before_it_eV": {"our DFT code": 0.505, "VASP": 0.512, "difference": "0.007 eV, 1.4% of their mean size"}, "top_above_the_minimum_after_it_eV": {"our DFT code": 1.387, "VASP": 1.383, "difference": "0.004 eV, 0.3% of their mean size"}, "run_times": ["r²SCAN+rVV10 single point on a slab in our DFT code, with a search for lower electronic states, 3 runs (101 atoms): 194 to 472 s each on 16 vCPUs (AMD EPYC, Intel Xeon)."]}